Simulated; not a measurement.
{"material": "Pnma LaYO₃(110) on P6₃/mmc MgMoN₂(10-10)", "family": "junctions of semiconductors and insulators", "design": {"substrate": "MgMoN2", "film": "LaYO3", "fit": 1}, "method": "One abrupt interface between two stoichiometric slabs in vacuum, at 0 K, with the film strained to the substrate. Indices are on the axes of each space group's standard setting. Each crystal was relaxed beforehand in r²SCAN+rVV10 in VASP. The learned potential PET-MAD ranked its faces and endings, and with D3 chose the arrangement, and but for magnetic metals and some other magnets set the film's thinning and inner displacements and each slab's far face, which DFT holds as they are. r²SCAN+rVV10 in our DFT code (PAW, 480 eV, dipole correction) relaxed up to 6 Å on each side of the interface, and the same atoms of each slab alone, for up to three pairs of endings. The values are those of the pair with the highest work of separation less the cost of its two cuts, which is the potential's less what the bare slabs gain in DFT. Band edges are those of the unstrained bulk crystals in HSE06, plus any spin–orbit shift from r²SCAN in VASP, lined up by the atoms' potentials in each slab's middle, and followed to the interface along any field there.", "check_against_measurements": {"summary": "The valence offsets were compared with published measurements on 103 pairs, whatever face was measured, and the conduction offsets on 40, many of them derived from measured gaps. They were 0.91 and 0.93 eV off (root mean square). Half of the valence offsets were within 0.38 eV, but 19 missed by over 1 eV, and the worst by 3.9 eV. Sorted afterwards, those with a face that is said to be made neutral by a partly filled plane, or with a warning of a field, did no better than predicting no change, and those with a gap of over 6 eV were about 1.2 eV off. The work and the dipole are unchecked. About a fifth of the library was added after this comparison: most of its magnets, ordered alloys and semimetals, every crystal of over 24 atoms, and those with Pr, Nd or a noble gas.", "properties": {"valence offset": {"bar": "missed, with a mean error in a change of 0.92 eV, against a bar of 0.35 and 1.76 for predicting no change", "least_change_taken_as_resolved": "0.95 eV"}, "conduction offset": {"bar": "missed, with a mean error in a change of 0.70 eV, against a bar of 0.35 and 1.42 for predicting no change", "least_change_taken_as_resolved": "0.95 eV"}}}, "warnings": ["Nothing tests how far the two crystals would react in time, or whether this interface could be grown. Other faces, endings or oxygen contents can give very different values."], "caution": "Some of these results are doubtful; see the notes after them.", "substrate": {"formula": "MgMoN2", "space_group": "P6_3/mmc", "lattice_lengths_A": [2.906, 2.906, 10.504], "face": "(10-10)", "cells_in_the_ending": 1, "outer_planes_before_relaxing": "Mo, N₂ at 0.8 Å, Mg₂ at 1.7 Å, MoN₂ at 2.5 Å", "on_the_relaxed_bare_face": "each element's outermost atom lies at a depth of 0.0 Å for Mo, 0.7 Å for N and 1.5 Å for Mg", "hse06_gap_eV": 1.28, "r2scan_rvv10_gap_without_spin_orbit_coupling_eV": 0.87, "spin_orbit_coupling_included": true, "bare_ionisation_energy_eV": 3.52, "bare_electron_affinity_eV": 2.24}, "film": {"formula": "LaYO3", "space_group": "Pnma", "lattice_lengths_A": [6.075, 8.487, 5.868], "face": "(110)", "cells_in_the_ending": 1, "outer_planes_before_relaxing": "La, O₂ at 0.4 Å, O at 0.9 Å, Y₂ at 1.5 Å (the cut goes through a plane of LaO₃, and leaves it partly filled, with O₂)", "on_the_relaxed_bare_face": "each element's outermost atom lies at a depth of 0.0 Å for La, 0.2 Å for O and 1.3 Å for Y", "note": "The lattice lengths are the unstrained crystal's, and the bare levels the strained film's.", "hse06_gap_eV": 6.36, "r2scan_rvv10_gap_without_spin_orbit_coupling_eV": 4.99, "spin_orbit_coupling_included": true, "bare_ionisation_energy_eV": 5.25, "bare_electron_affinity_eV": -1.1}, "fit": "1 cell of LaYO₃(110) on 2 of MgMoN₂(10-10), with [001] along [1-210], in 61.1 Å² and 224 atoms; the film is strained by +0.7% and −0.9% in the plane and +0.3% along its normal", "values": {"valence_offset_eV": -3.87, "conduction_offset_eV": 1.21, "work_of_separation_J_per_m2": 1.64, "shortest_distance_across_A": 1.99, "interface_dipole_eV": -2.13, "alignment": "straddling (type I), with the lower conduction edge in MgMoN₂ and the higher valence edge in MgMoN₂"}, "standard_errors": {}, "definitions": {"valence_offset_eV": "The film's valence edge less the substrate's.", "conduction_offset_eV": "The film's conduction edge less the substrate's.", "work_of_separation_J_per_m2": "The energy to part the interface into two relaxed slabs, with the film still strained.", "shortest_distance_across_A": "The shortest distance between an atom of the substrate and one of the film.", "interface_dipole_eV": "How far joining raises the film's levels against the substrate's, from where a common vacuum level puts them."}, "search": ["the learned potential PET-MAD, with D3's dispersion, relaxed 32 placings, and has a work of separation of 2.00 J/m² for this one", "MgMoN₂ ends, before relaxing and in one cell of its face, in Mo, N₂ at 0.8 Å, Mg₂ at 1.7 Å, MoN₂ at 2.5 Å", "LaYO₃ ends, before relaxing and in one cell of its face, in La, O₂ at 0.4 Å, O at 0.9 Å, Y₂ at 1.5 Å (the cut goes through a plane of LaO₃, and leaves it partly filled, with O₂)"], "other_endings": [], "bonding": "shortest distance across 1.99 Å (O–Mo, the film's atom first); contacts within 1.17 times their covalent radii and 0.7 Å of both atoms' shortest: O–Mo 3.3 per nm² at 1.99–2.01 Å, O–Mg 3.3 per nm² at 2.10–2.20 Å, Y–N 3.3 per nm² at 2.48–2.53 Å, La–N 3.3 per nm² at 2.61–2.82 Å, La–Mg 1.6 per nm² at 3.18 Å", "structure": {"cell_A": [[5.813, 0.0, 0.0], [0.0, 10.504, 0.0], [0.0, 0.0, 57.6]], "symbols": "Mo N N Mg Mg Mo N N Mo N N Mg Mg Mo N N Mo N N Mg Mg Mo N N Mo N N Mg Mg Mo N N Mo N N Mg Mg Mo N N Mo N N Mg Mg Mo N N Mo N N Mg Mg Mo N N Mo N N Mg Mg Mo N N Mo N N Mg Mg N N Mo Mo N N Mg Mg Mo N N Mo N N Mg Mg Mo N N Mo N N Mg Mg Mo N N Mo N N Mg Mg Mo N N Mo N N Mg Mg Mo N N Mo N N Mg Mg Mo N N Mo N N Mg Mg Mo N N Mo N N Mg Mg Mo N N Mo N N Mg Mg N N Mo La O O O Y Y O O La O O La O O Y Y O O La O O La O O Y Y O O La O O La O O Y Y O O La O O La O O Y Y O O La O O La O O Y Y O O La O O La O O Y Y O O La O O La O O Y Y O O O La", "substrate_atoms": 144, "positions_from_the_learned_potential_A": [[5.81, 7.88, 7.23], [1.45, 6.57, 7.86], [1.45, 9.18, 7.86], [5.81, 0.06, 8.69], [5.81, 5.2, 8.69], [1.45, 7.88, 9.58], [1.45, 3.92, 9.53], [1.45, 1.33, 9.53], [0.0, 2.63, 10.3], [5.81, 6.6, 10.4], [5.81, 9.16, 10.4], [1.45, 0.02, 11.2], [1.45, 5.23, 11.2], [0.0, 7.88, 12.06], [0.0, 3.89, 12.05], [0.0, 1.36, 12.05], [1.45, 2.63, 12.88], [1.45, 6.59, 12.88], [1.45, 9.17, 12.88], [0.0, 0.0, 13.72], [0.0, 5.25, 13.72], [1.45, 7.88, 14.55], [1.45, 3.92, 14.55], [1.45, 1.33, 14.55], [0.0, 2.63, 15.39], [0.0, 6.59, 15.39], [0.0, 9.17, 15.39], [1.45, 0.0, 16.23], [1.45, 5.25, 16.23], [0.0, 7.88, 17.07], [0.0, 3.92, 17.07], [0.0, 1.33, 17.07], [1.45, 2.63, 17.91], [1.45, 6.59, 17.91], [1.45, 9.17, 17.91], [0.0, 0.0, 18.75], [0.0, 5.25, 18.75], [1.45, 7.88, 19.59], [1.45, 3.92, 19.59], [1.45, 1.33, 19.59], [0.0, 2.63, 20.43], [0.0, 6.59, 20.43], [0.0, 9.17, 20.43], [1.45, 0.0, 21.27], [1.45, 5.25, 21.27], [2.91, 7.88, 22.1], [2.91, 3.92, 22.1], [2.91, 1.33, 22.1], [1.45, 2.63, 22.94], [1.45, 6.59, 22.94], [1.45, 9.17, 22.94], [0.0, 0.0, 23.78], [0.0, 5.25, 23.78], [1.45, 7.87, 24.62], [1.45, 3.92, 24.61], [1.45, 1.34, 24.6], [5.81, 2.64, 25.44], [5.81, 6.59, 25.45], [5.81, 9.15, 25.43], [1.46, 10.49, 26.26], [1.45, 5.26, 26.29], [2.9, 7.86, 27.17], [2.9, 3.91, 27.11], [2.9, 1.34, 27.1], [1.45, 2.6, 27.93], [1.49, 6.57, 27.92], [1.4, 9.17, 27.89], [5.81, 0.04, 28.62], [0.09, 5.39, 28.98], [1.49, 3.84, 29.67], [1.4, 1.25, 29.65], [5.78, 2.53, 30.35], [2.9, 7.88, 7.23], [4.36, 6.57, 7.86], [4.36, 9.18, 7.86], [2.91, 0.06, 8.69], [2.91, 5.2, 8.69], [4.36, 7.88, 9.58], [4.36, 3.92, 9.53], [4.36, 1.33, 9.53], [2.91, 2.63, 10.3], [2.91, 6.6, 10.4], [2.91, 9.16, 10.4], [4.36, 0.02, 11.2], [4.36, 5.23, 11.2], [2.91, 7.88, 12.06], [2.91, 3.89, 12.05], [2.91, 1.36, 12.05], [4.36, 2.63, 12.88], [4.36, 6.59, 12.88], [4.36, 9.17, 12.88], [2.91, 0.0, 13.72], [2.91, 5.25, 13.72], [4.36, 7.88, 14.55], [4.36, 3.92, 14.55], [4.36, 1.33, 14.55], [2.91, 2.63, 15.39], [2.91, 6.59, 15.39], [2.91, 9.17, 15.39], [4.36, 0.0, 16.23], [4.36, 5.25, 16.23], [2.91, 7.88, 17.07], [2.91, 3.92, 17.07], [2.91, 1.33, 17.07], [4.36, 2.63, 17.91], [4.36, 6.59, 17.91], [4.36, 9.17, 17.91], [2.91, 0.0, 18.75], [2.91, 5.25, 18.75], [4.36, 7.88, 19.59], [4.36, 3.92, 19.59], [4.36, 1.33, 19.59], [2.91, 2.63, 20.43], [2.91, 6.59, 20.43], [2.91, 9.17, 20.43], [4.36, 0.0, 21.27], [4.36, 5.25, 21.27], [5.81, 7.88, 22.1], [5.81, 3.92, 22.1], [5.81, 1.33, 22.1], [4.36, 2.63, 22.94], [4.36, 6.59, 22.94], [4.36, 9.17, 22.94], [2.91, 0.0, 23.78], [2.91, 5.25, 23.78], [4.36, 7.87, 24.62], [4.36, 3.92, 24.61], [4.36, 1.34, 24.61], [2.9, 2.63, 25.44], [2.91, 6.6, 25.45], [2.91, 9.15, 25.45], [4.33, 10.49, 26.28], [4.38, 5.27, 26.34], [0.02, 7.87, 27.14], [0.01, 3.91, 27.13], [5.8, 1.35, 27.06], [4.35, 2.63, 27.91], [4.36, 6.6, 28.06], [4.37, 9.17, 27.99], [2.84, 10.33, 28.88], [2.9, 5.25, 28.76], [4.33, 3.92, 29.7], [4.35, 1.3, 29.58], [2.9, 2.57, 30.36], [1.61, 10.03, 50.37], [2.56, 1.57, 50.04], [5.29, 10.35, 49.95], [0.87, 7.84, 49.67], [4.68, 8.39, 48.98], [1.65, 3.17, 48.94], [2.81, 9.64, 48.42], [3.79, 6.6, 48.08], [4.3, 1.17, 48.2], [0.71, 4.78, 47.78], [3.35, 3.35, 47.73], [1.6, 6.97, 47.62], [0.79, 1.72, 47.6], [5.6, 9.09, 47.19], [1.6, 10.27, 46.56], [4.57, 4.99, 46.72], [3.36, 0.95, 45.99], [2.34, 8.33, 45.65], [1.72, 3.16, 45.6], [5.61, 6.55, 45.43], [2.8, 5.22, 45.28], [4.61, 8.64, 45.09], [5.28, 3.47, 45.08], [0.46, 0.29, 44.77], [4.51, 1.52, 44.14], [1.6, 6.77, 44.14], [2.75, 2.74, 43.52], [3.75, 10.07, 43.2], [4.4, 4.86, 43.16], [0.49, 8.34, 42.97], [3.4, 6.97, 42.84], [1.5, 10.46, 42.65], [0.84, 5.25, 42.61], [5.66, 2.06, 42.29], [1.6, 3.3, 41.67], [4.51, 8.55, 41.67], [3.36, 4.52, 41.04], [2.37, 1.34, 40.73], [1.71, 6.63, 40.69], [5.62, 10.12, 40.5], [2.72, 8.75, 40.36], [4.62, 1.73, 40.17], [5.27, 7.03, 40.13], [0.46, 3.85, 39.82], [4.51, 5.07, 39.19], [1.6, 10.33, 39.19], [2.75, 6.3, 38.56], [3.75, 3.12, 38.25], [4.4, 8.42, 38.21], [0.49, 1.4, 38.02], [3.4, 0.03, 37.88], [1.5, 3.52, 37.7], [0.84, 8.81, 37.66], [5.66, 5.62, 37.34], [1.6, 6.86, 36.71], [4.51, 1.6, 36.71], [3.51, 7.89, 36.0], [2.28, 4.89, 35.84], [1.69, 10.13, 35.71], [5.63, 3.1, 35.46], [2.71, 1.84, 35.31], [4.53, 5.29, 35.33], [5.26, 0.12, 35.11], [0.68, 7.87, 34.87], [4.56, 8.68, 34.15], [1.6, 3.53, 34.09], [2.68, 9.78, 33.59], [3.87, 6.95, 32.71], [4.4, 1.72, 33.49], [0.48, 5.38, 33.55], [3.63, 4.04, 33.5], [1.56, 7.24, 32.74], [0.18, 3.02, 32.27], [5.72, 9.21, 32.24], [1.6, 10.47, 31.79], [4.84, 4.99, 31.97], [2.55, 1.89, 32.19], [2.61, 9.1, 30.6], [0.24, 6.39, 30.79], [4.63, 8.14, 30.36]], "relaxed_positions_A": [[5.81, 7.88, 7.23], [1.45, 6.57, 7.86], [1.45, 9.18, 7.86], [5.81, 0.06, 8.69], [5.81, 5.2, 8.69], [1.45, 7.88, 9.58], [1.45, 3.92, 9.53], [1.45, 1.33, 9.53], [0.0, 2.63, 10.3], [5.81, 6.6, 10.4], [5.81, 9.16, 10.4], [1.45, 0.02, 11.2], [1.45, 5.23, 11.2], [0.0, 7.88, 12.06], [0.0, 3.89, 12.05], [0.0, 1.36, 12.05], [1.45, 2.63, 12.88], [1.45, 6.59, 12.88], [1.45, 9.17, 12.88], [0.0, 0.0, 13.72], [0.0, 5.25, 13.72], [1.45, 7.88, 14.55], [1.45, 3.92, 14.55], [1.45, 1.33, 14.55], [0.0, 2.63, 15.39], [0.0, 6.59, 15.39], [0.0, 9.17, 15.39], [1.45, 0.0, 16.23], [1.45, 5.25, 16.23], [0.0, 7.88, 17.07], [0.0, 3.92, 17.07], [0.0, 1.33, 17.07], [1.45, 2.63, 17.91], [1.45, 6.59, 17.91], [1.45, 9.17, 17.91], [0.0, 0.0, 18.75], [0.0, 5.25, 18.75], [1.45, 7.88, 19.59], [1.45, 3.92, 19.59], [1.45, 1.33, 19.59], [0.0, 2.63, 20.43], [0.0, 6.59, 20.43], [0.0, 9.17, 20.43], [1.45, 0.0, 21.27], [1.45, 5.25, 21.27], [2.91, 7.88, 22.1], [2.91, 3.92, 22.1], [2.91, 1.33, 22.1], [1.45, 2.63, 22.94], [1.45, 6.59, 22.94], [1.45, 9.17, 22.94], [0.0, 0.0, 23.78], [0.0, 5.25, 23.78], [1.45, 7.87, 24.63], [1.45, 3.92, 24.62], [1.45, 1.34, 24.61], [5.81, 2.63, 25.45], [5.81, 6.6, 25.47], [5.8, 9.15, 25.45], [1.46, 10.5, 26.27], [1.45, 5.25, 26.31], [2.9, 7.86, 27.19], [2.9, 3.91, 27.13], [2.9, 1.34, 27.12], [1.45, 2.61, 27.94], [1.49, 6.57, 27.93], [1.4, 9.18, 27.9], [5.8, 0.06, 28.65], [0.11, 5.38, 29.0], [1.5, 3.86, 29.67], [1.39, 1.22, 29.7], [5.8, 2.54, 30.38], [2.9, 7.88, 7.23], [4.36, 6.57, 7.86], [4.36, 9.18, 7.86], [2.91, 0.06, 8.69], [2.91, 5.2, 8.69], [4.36, 7.88, 9.58], [4.36, 3.92, 9.53], [4.36, 1.33, 9.53], [2.91, 2.63, 10.3], [2.91, 6.6, 10.4], [2.91, 9.16, 10.4], [4.36, 0.02, 11.2], [4.36, 5.23, 11.2], [2.91, 7.88, 12.06], [2.91, 3.89, 12.05], [2.91, 1.36, 12.05], [4.36, 2.63, 12.88], [4.36, 6.59, 12.88], [4.36, 9.17, 12.88], [2.91, 0.0, 13.72], [2.91, 5.25, 13.72], [4.36, 7.88, 14.55], [4.36, 3.92, 14.55], [4.36, 1.33, 14.55], [2.91, 2.63, 15.39], [2.91, 6.59, 15.39], [2.91, 9.17, 15.39], [4.36, 0.0, 16.23], [4.36, 5.25, 16.23], [2.91, 7.88, 17.07], [2.91, 3.92, 17.07], [2.91, 1.33, 17.07], [4.36, 2.63, 17.91], [4.36, 6.59, 17.91], [4.36, 9.17, 17.91], [2.91, 0.0, 18.75], [2.91, 5.25, 18.75], [4.36, 7.88, 19.59], [4.36, 3.92, 19.59], [4.36, 1.33, 19.59], [2.91, 2.63, 20.43], [2.91, 6.59, 20.43], [2.91, 9.17, 20.43], [4.36, 0.0, 21.27], [4.36, 5.25, 21.27], [5.81, 7.88, 22.1], [5.81, 3.92, 22.1], [5.81, 1.33, 22.1], [4.36, 2.63, 22.94], [4.36, 6.59, 22.94], [4.36, 9.17, 22.94], [2.91, 0.0, 23.78], [2.91, 5.25, 23.78], [4.36, 7.87, 24.63], [4.36, 3.92, 24.62], [4.36, 1.34, 24.61], [2.91, 2.63, 25.45], [2.92, 6.6, 25.47], [2.91, 9.15, 25.47], [4.34, 10.48, 26.3], [4.38, 5.27, 26.35], [0.03, 7.88, 27.16], [0.01, 3.91, 27.14], [5.81, 1.35, 27.08], [4.35, 2.63, 27.94], [4.37, 6.6, 28.08], [4.37, 9.18, 28.01], [2.84, 10.35, 28.89], [2.91, 5.23, 28.78], [4.36, 3.91, 29.76], [4.32, 1.3, 29.62], [2.88, 2.58, 30.39], [1.63, 10.04, 50.4], [2.58, 1.58, 50.07], [5.31, 10.36, 49.98], [0.89, 7.85, 49.7], [4.7, 8.4, 49.01], [1.67, 3.18, 48.97], [2.83, 9.65, 48.45], [3.81, 6.61, 48.11], [4.32, 1.19, 48.23], [0.73, 4.79, 47.8], [3.37, 3.36, 47.76], [1.62, 6.98, 47.65], [0.81, 1.73, 47.63], [5.62, 9.1, 47.22], [1.61, 10.28, 46.58], [4.58, 5.0, 46.75], [3.38, 0.96, 46.02], [2.35, 8.34, 45.68], [1.74, 3.17, 45.63], [5.63, 6.56, 45.46], [2.82, 5.23, 45.31], [4.62, 8.65, 45.12], [5.29, 3.48, 45.11], [0.48, 0.3, 44.8], [4.53, 1.53, 44.17], [1.62, 6.78, 44.17], [2.77, 2.75, 43.55], [3.77, 10.08, 43.23], [4.42, 4.87, 43.19], [0.51, 8.35, 43.0], [3.42, 6.98, 42.86], [1.51, 10.47, 42.68], [0.86, 5.26, 42.64], [5.67, 2.08, 42.32], [1.62, 3.31, 41.7], [4.53, 8.56, 41.7], [3.38, 4.53, 41.07], [2.38, 1.36, 40.76], [1.73, 6.65, 40.71], [5.64, 10.13, 40.53], [2.73, 8.76, 40.39], [4.64, 1.74, 40.2], [5.29, 7.04, 40.16], [0.48, 3.86, 39.84], [4.53, 5.09, 39.22], [1.62, 10.34, 39.22], [2.77, 6.31, 38.59], [3.77, 3.14, 38.28], [4.42, 8.43, 38.24], [0.51, 1.41, 38.05], [3.42, 0.04, 37.91], [1.51, 3.53, 37.73], [0.86, 8.82, 37.68], [5.67, 5.63, 37.37], [1.62, 6.87, 36.74], [4.53, 1.61, 36.74], [3.53, 7.9, 36.04], [2.3, 4.91, 35.88], [1.7, 10.14, 35.75], [5.64, 3.11, 35.51], [2.71, 1.85, 35.39], [4.55, 5.31, 35.34], [5.29, 0.13, 35.15], [0.7, 7.87, 34.91], [4.58, 8.69, 34.18], [1.6, 3.52, 34.12], [2.73, 9.82, 33.63], [3.89, 6.96, 32.77], [4.38, 1.72, 33.51], [0.5, 5.37, 33.58], [3.62, 4.06, 33.53], [1.57, 7.24, 32.75], [0.16, 3.0, 32.31], [5.73, 9.25, 32.28], [1.65, 10.47, 31.82], [4.85, 4.99, 32.0], [2.5, 1.91, 32.25], [2.6, 9.04, 30.64], [0.25, 6.39, 30.83], [4.65, 8.16, 30.4]], "largest_force_eV_per_A": 0.029}, "notes_on_the_results": {"warnings": ["Alone, the slab of MgMoN₂ has states deep in its gap, as a face that isn't fully reconstructed does. Its bare levels, the dipole and the work may therefore be far from a real surface's, and so may the line-up where the crystals hardly bond.", "LaYO₃'s bare levels, and so the dipole, are those of its partly filled plane, and may be far from a real surface's. So may the line-up, where the crystals hardly bond.", "The joined cell has next to no gap in r²SCAN, so the offsets depend on how the states there are filled.", "The joined cell has rearranged, moving an atom of O in LaYO₃ by 1.6 Å, and another search could end elsewhere."]}, "run_times": ["structure search with the learned potential PET-MAD and D3 (224 atoms): 552 s on 16 vCPUs (AMD EPYC).", "r²SCAN+rVV10 potentials and edges of a bulk crystal in our DFT code, 2 runs (8 to 20 atoms): 4 to 8 s each on 16 vCPUs (AMD EPYC).", "HSE06 band edges of a bulk crystal in our DFT code (8 atoms): 5 s on 16 vCPUs (AMD EPYC).", "HSE06 band edges of a bulk crystal in our DFT code (20 atoms): 29 s on 60 vCPUs (AMD EPYC).", "r²SCAN+rVV10 relaxation of a slab in our DFT code, 3 runs (80 to 224 atoms): 168 to 1,406 s each on 16 vCPUs (AMD EPYC, Intel Xeon).", "r²SCAN+rVV10 single point of a slab in our DFT code, 3 runs (80 to 224 atoms): 30 to 336 s each on 16 vCPUs (AMD EPYC, Intel Xeon)."]}